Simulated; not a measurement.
{"material": "Pa-3 PtAs₂(110) on I-42d CuInSe₂(110)", "family": "junctions of semiconductors and insulators", "design": {"substrate": "CuInSe2", "film": "PtAs2", "fit": 1}, "method": "One abrupt interface between two stoichiometric slabs in vacuum, at 0 K, with the film strained to the substrate. Indices are on the axes of each space group's standard setting. Each crystal was relaxed beforehand in r²SCAN+rVV10 in VASP. The learned potential PET-MAD ranked its faces and endings, and with D3 chose the arrangement, and but for magnetic metals and some other magnets set the film's thinning and inner displacements and each slab's far face, which DFT holds as they are. r²SCAN+rVV10 in our DFT code (PAW, 480 eV, dipole correction) relaxed up to 6 Å on each side of the interface, and the same atoms of each slab alone, for up to three pairs of endings. The values are those of the pair with the highest work of separation less the cost of its two cuts, which is the potential's less what the bare slabs gain in DFT. Band edges are those of the unstrained bulk crystals in HSE06, plus any spin–orbit shift, lined up by the atoms' potentials in each slab's middle, and followed to the interface along any field there. The spin–orbit shifts of CuInSe₂ are HSE06's own, on that build. They're how far the whole zone's edges move, against the mean potential, when the coupling is turned on. The spin–orbit shifts of PtAs₂ are from r²SCAN in VASP.", "check_against_measurements": {"summary": "The valence offsets were compared with published measurements on 103 pairs, whatever face was measured, and the conduction offsets on 40, many of them derived from measured gaps. They were 0.91 and 0.93 eV off (root mean square). Half of the valence offsets were within 0.38 eV, but 19 missed by over 1 eV, and the worst by 3.9 eV. Sorted afterwards, those with a face that is said to be made neutral by a partly filled plane, or with a warning of a field, did no better than predicting no change, and those with a gap of over 6 eV were about 1.2 eV off. The work and the dipole are unchecked. About a fifth of the library was added after this comparison: most of its magnets, ordered alloys and semimetals, every crystal of over 24 atoms, and those with Pr, Nd or a noble gas.", "properties": {"valence offset": {"bar": "missed, with a mean error in a change of 0.92 eV, against a bar of 0.35 and 1.76 for predicting no change", "least_change_taken_as_resolved": "0.95 eV"}, "conduction offset": {"bar": "missed, with a mean error in a change of 0.70 eV, against a bar of 0.35 and 1.42 for predicting no change", "least_change_taken_as_resolved": "0.95 eV"}}}, "known_limit": "Our DFT code often warns that a k-mesh, which is shifted off Γ, lacks the crystal's symmetry. For 107 bulk crystals with that warning, the HSE06 gaps were within 0.1 eV of VASP's. Its effect on the slabs is untested.", "warnings": ["Nothing tests how far the two crystals would react in time, or whether this interface could be grown. Other faces, endings or oxygen contents can give very different values."], "caution": "Some of these results are doubtful; see the notes after them.", "substrate": {"formula": "CuInSe2", "space_group": "I-42d", "lattice_lengths_A": [5.786, 5.786, 11.613], "face": "(110)", "cells_in_the_ending": 1, "outer_planes_before_relaxing": "CuInSe₂, CuInSe₂ at 2.2 Å", "on_the_relaxed_bare_face": "each element's outermost atom lies at a depth of 0.0 Å for Se, 0.8 Å for In and 0.9 Å for Cu", "hse06_gap_eV": 0.69, "r2scan_rvv10_gap_without_spin_orbit_coupling_eV": 0.03, "spin_orbit_coupling_included": true, "bare_ionisation_energy_eV": 5.5, "bare_electron_affinity_eV": 4.81}, "film": {"formula": "PtAs2", "space_group": "Pa-3", "lattice_lengths_A": [5.996, 5.996, 5.996], "face": "(110)", "cells_in_the_ending": 1, "outer_planes_before_relaxing": "As, Pt₂As₂ at 1.0 Å, As₂ at 2.0 Å (the cut goes through a plane of As₂, and leaves it partly filled, with As)", "on_the_relaxed_bare_face": "each element's outermost atom lies at a depth of 0.0 Å for As and 1.2 Å for Pt", "note": "The lattice lengths are the unstrained crystal's, and the bare levels the strained film's.", "hse06_gap_eV": 0.64, "r2scan_rvv10_gap_without_spin_orbit_coupling_eV": 0.44, "spin_orbit_coupling_included": true, "bare_ionisation_energy_eV": 5.25, "bare_electron_affinity_eV": 4.61}, "fit": "2 cells of PtAs₂(110) on 2 of CuInSe₂(110), with [1-10] along [1-10], in 95.0 Å² and 220 atoms; the film is strained by −3.2% and −3.5% in the plane and +2.9% along its normal", "values": {"valence_offset_eV": 0.21, "conduction_offset_eV": 0.16, "work_of_separation_J_per_m2": 1.23, "shortest_distance_across_A": 2.36, "interface_dipole_eV": -0.04, "alignment": "staggered (type II), with the lower conduction edge in CuInSe₂ and the higher valence edge in PtAs₂"}, "standard_errors": {}, "definitions": {"valence_offset_eV": "The film's valence edge less the substrate's.", "conduction_offset_eV": "The film's conduction edge less the substrate's.", "work_of_separation_J_per_m2": "The energy to part the interface into two relaxed slabs, with the film still strained.", "shortest_distance_across_A": "The shortest distance between an atom of the substrate and one of the film.", "interface_dipole_eV": "How far joining raises the film's levels against the substrate's, from where a common vacuum level puts them."}, "search": ["the learned potential PET-MAD, with D3's dispersion, relaxed 32 placings, and has a work of separation of 1.32 J/m² for this one", "CuInSe₂ ends, before relaxing and in one cell of its face, in CuInSe₂, CuInSe₂ at 2.2 Å", "PtAs₂ ends, before relaxing and in one cell of its face, in As, Pt₂As₂ at 1.0 Å, As₂ at 2.0 Å (the cut goes through a plane of As₂, and leaves it partly filled, with As)"], "other_endings": [], "bonding": "shortest distance across 2.36 Å (As–Cu, the film's atom first); contacts within 1.17 times their covalent radii and 0.7 Å of both atoms' shortest: As–Cu 4.2 per nm² at 2.36–2.49 Å, Pt–Se 4.2 per nm² at 2.53–2.56 Å, As–In 4.2 per nm² at 2.68–2.84 Å", "structure": {"cell_A": [[4.713, 6.689, 0.0], [-9.493, 6.689, 0.0], [0.0, 0.0, 60.48]], "symbols": "Se Cu In Se Se Cu In Se Se Cu In Se Se Cu In Se Se Cu In Se Se Cu In Se Se Cu In Se Se Cu In Se Se Cu In Se Se Cu In Se Se Cu In Se Se Cu In Se Se Cu In Se Se Cu In Se Se Cu In Se Se Cu In Se Se Cu In Se Se Cu In Se Se Cu In Se Se Cu In Se Se Cu In Se Se Cu In Se As Pt Pt As As As As Pt Pt As As As As Pt Pt As As As As Pt Pt As As As As Pt Pt As As As As Pt Pt As As As As Pt Pt As As As As Pt Pt As As As As Pt Pt As As As As Pt Pt As As As As Pt Pt As As As As Pt Pt As As As As Pt Pt As As As As Pt Pt As As As As Pt Pt As As As As Pt Pt As As As As Pt Pt As As As As Pt Pt As As As As Pt Pt As As As As Pt Pt As As As As Pt Pt As As As As Pt Pt As As As", "substrate_atoms": 88, "positions_from_the_learned_potential_A": [[-4.78, 10.77, 7.49], [-6.83, 9.76, 8.21], [-1.91, 6.52, 8.19], [-6.94, 7.62, 7.32], [1.19, 4.34, 9.53], [-6.18, 6.82, 9.43], [-3.58, 9.95, 9.63], [-3.76, 7.38, 9.76], [-7.21, 7.45, 11.53], [4.7, 6.68, 11.64], [2.36, 3.38, 11.65], [-4.69, 10.96, 11.79], [-3.51, 7.63, 13.58], [-1.2, 3.34, 13.7], [-5.94, 6.69, 13.7], [1.1, 4.08, 13.83], [-4.84, 10.77, 15.62], [2.36, 3.34, 15.75], [0.0, 0.0, 15.75], [-7.06, 7.63, 15.87], [1.24, 4.28, 17.67], [-5.94, 6.69, 17.79], [-3.59, 10.03, 17.79], [-3.65, 7.42, 17.92], [-7.2, 7.42, 19.72], [0.0, 0.0, 19.84], [2.36, 3.34, 19.84], [-4.7, 10.97, 19.96], [-3.51, 7.63, 21.76], [-1.2, 3.34, 21.89], [-5.94, 6.69, 21.89], [1.1, 4.08, 22.01], [-4.82, 10.79, 23.8], [-7.09, 10.03, 23.89], [-0.01, 0.02, 23.96], [-7.07, 7.64, 24.04], [1.29, 4.32, 25.76], [-5.97, 6.74, 25.99], [-3.5, 10.01, 25.92], [-3.67, 7.43, 26.09], [-7.24, 7.53, 27.83], [-0.2, 0.21, 28.24], [2.17, 3.5, 28.11], [-4.76, 11.08, 27.94], [-2.39, 4.08, 7.49], [0.28, 9.76, 8.21], [-9.01, 6.52, 8.19], [0.16, 7.62, 7.32], [-5.91, 4.34, 9.53], [0.92, 6.82, 9.43], [-1.19, 3.27, 9.63], [3.34, 7.38, 9.76], [-0.11, 7.45, 11.53], [-2.4, 6.68, 11.64], [-4.74, 3.38, 11.65], [-2.3, 4.27, 11.79], [-1.12, 0.94, 13.58], [-3.59, 10.03, 13.7], [1.16, 6.69, 13.7], [-1.29, 10.77, 13.83], [-2.45, 4.08, 15.62], [-0.03, 10.03, 15.75], [-2.39, 6.69, 15.75], [0.05, 7.63, 15.87], [-5.86, 4.28, 17.67], [1.16, 6.69, 17.79], [-1.2, 3.34, 17.79], [3.46, 7.42, 17.92], [-0.1, 7.42, 19.72], [-2.39, 6.69, 19.84], [-0.03, 10.03, 19.84], [-2.31, 4.28, 19.96], [-1.12, 0.94, 21.76], [-3.59, 10.03, 21.89], [1.16, 6.69, 21.89], [-1.29, 10.77, 22.01], [-2.46, 4.09, 23.77], [-0.03, 10.01, 23.92], [-2.39, 6.69, 23.94], [0.05, 7.62, 24.07], [-5.84, 4.35, 25.79], [1.14, 6.7, 26.05], [-1.11, 3.4, 25.89], [3.43, 7.5, 26.11], [-0.18, 7.4, 27.91], [-2.62, 6.88, 28.34], [-0.28, 10.05, 28.05], [-2.39, 4.42, 27.91], [1.49, 2.43, 53.16], [0.48, 7.09, 51.96], [-1.89, 4.1, 51.98], [2.84, 6.66, 52.28], [2.81, 4.21, 52.0], [-0.06, 2.62, 51.24], [-8.35, 5.94, 51.11], [1.64, 3.84, 49.81], [4.01, 7.17, 50.04], [-6.58, 8.46, 49.8], [0.4, 5.91, 49.89], [-2.54, 1.8, 49.03], [3.39, 5.16, 48.74], [-1.91, 3.82, 47.72], [0.47, 7.2, 47.75], [0.49, 3.31, 47.71], [0.42, 0.95, 47.76], [2.29, 5.9, 46.74], [-6.0, 9.23, 46.56], [-0.7, 0.5, 45.56], [1.65, 3.84, 45.56], [-4.21, 11.77, 45.56], [-1.97, 2.61, 45.57], [-0.18, 5.14, 44.56], [1.01, 1.79, 44.38], [0.46, 7.19, 43.38], [-1.9, 3.85, 43.38], [2.88, 6.69, 43.39], [2.79, 4.33, 43.37], [-0.06, 2.55, 42.38], [-3.65, 12.58, 42.2], [1.65, 3.84, 41.2], [-0.7, 0.5, 41.2], [-6.57, 8.42, 41.19], [0.39, 5.95, 41.2], [-2.53, 1.8, 40.2], [3.37, 5.14, 40.02], [-1.9, 3.84, 39.02], [0.46, 7.19, 39.02], [0.52, 3.35, 39.02], [0.43, 0.99, 39.01], [2.29, 5.9, 38.02], [-6.0, 9.23, 37.83], [-0.7, 0.5, 36.84], [1.65, 3.84, 36.84], [-4.21, 11.77, 36.83], [-1.97, 2.61, 36.84], [-0.18, 5.14, 35.84], [1.01, 1.79, 35.65], [0.46, 7.19, 34.66], [-1.9, 3.86, 34.66], [2.87, 6.69, 34.68], [2.8, 4.33, 34.65], [-0.06, 2.57, 33.68], [-8.36, 5.89, 33.46], [1.65, 3.86, 32.47], [-0.69, 0.51, 32.53], [-6.55, 8.44, 32.46], [0.43, 5.98, 32.47], [-2.5, 1.83, 31.53], [3.4, 5.12, 31.26], [-1.94, 3.9, 30.35], [0.58, 7.21, 30.32], [0.47, 3.44, 30.27], [0.41, 1.05, 30.37], [2.43, 6.05, 29.26], [-3.25, 5.77, 53.16], [-4.27, 10.43, 51.96], [-6.63, 7.45, 51.98], [-1.9, 10.0, 52.28], [-1.94, 7.55, 52.0], [-4.81, 5.96, 51.24], [-3.6, 2.6, 51.11], [-3.11, 7.18, 49.81], [-0.74, 10.52, 50.04], [-1.83, 5.12, 49.8], [-4.35, 9.25, 49.89], [-7.28, 5.14, 49.03], [-1.36, 8.5, 48.74], [-6.66, 7.16, 47.72], [-4.28, 10.55, 47.75], [-4.26, 6.66, 47.71], [-4.33, 4.3, 47.76], [-2.45, 9.24, 46.74], [-1.26, 5.89, 46.56], [-5.45, 3.84, 45.56], [-3.09, 7.19, 45.56], [0.54, 8.42, 45.56], [-6.72, 5.95, 45.57], [-4.92, 8.48, 44.56], [-3.73, 5.14, 44.38], [-4.29, 10.53, 43.38], [-6.65, 7.19, 43.38], [-1.87, 10.04, 43.39], [-1.96, 7.68, 43.37], [-4.81, 5.9, 42.38], [1.1, 9.23, 42.2], [-3.09, 7.19, 41.2], [-5.45, 3.84, 41.2], [-1.82, 5.08, 41.19], [-4.36, 9.3, 41.2], [-7.28, 5.14, 40.2], [-1.38, 8.48, 40.02], [-6.64, 7.19, 39.02], [-4.29, 10.53, 39.02], [-4.23, 6.69, 39.02], [-4.31, 4.33, 39.01], [-2.45, 9.24, 38.02], [-1.26, 5.89, 37.83], [-5.45, 3.84, 36.84], [-3.09, 7.19, 36.84], [0.54, 8.42, 36.83], [-6.72, 5.95, 36.84], [-4.92, 8.48, 35.84], [-3.73, 5.14, 35.65], [-4.29, 10.53, 34.66], [-6.65, 7.19, 34.66], [-1.89, 10.03, 34.67], [-1.95, 7.67, 34.65], [-4.82, 5.91, 33.67], [-3.64, 2.57, 33.51], [-3.09, 7.17, 32.49], [-0.76, 10.54, 32.51], [-1.79, 5.1, 32.46], [-4.34, 9.28, 32.5], [-7.28, 5.16, 31.42], [-1.34, 8.43, 31.27], [-6.67, 7.3, 30.32], [-4.29, 10.42, 30.35], [-4.23, 6.81, 30.22], [-4.33, 4.4, 30.41], [-2.57, 9.07, 29.32]], "relaxed_positions_A": [[-4.78, 10.77, 7.49], [-6.83, 9.76, 8.21], [-1.91, 6.52, 8.19], [-6.94, 7.62, 7.32], [1.19, 4.34, 9.53], [-6.18, 6.82, 9.43], [-3.58, 9.95, 9.63], [-3.76, 7.38, 9.76], [-7.21, 7.45, 11.53], [4.7, 6.68, 11.64], [2.36, 3.38, 11.65], [-4.69, 10.96, 11.79], [-3.51, 7.63, 13.58], [-1.2, 3.34, 13.7], [-5.94, 6.69, 13.7], [1.1, 4.08, 13.83], [-4.84, 10.77, 15.62], [2.36, 3.34, 15.75], [0.0, 0.0, 15.75], [-7.06, 7.63, 15.87], [1.24, 4.28, 17.67], [-5.94, 6.69, 17.79], [-3.59, 10.03, 17.79], [-3.65, 7.42, 17.92], [-7.2, 7.42, 19.72], [0.0, 0.0, 19.84], [2.36, 3.34, 19.84], [-4.7, 10.97, 19.96], [-3.51, 7.63, 21.76], [-1.2, 3.34, 21.89], [-5.94, 6.69, 21.89], [1.1, 4.08, 22.01], [-4.82, 10.77, 23.81], [-7.09, 10.03, 23.89], [-0.01, 0.0, 23.95], [-7.07, 7.64, 24.03], [1.3, 4.31, 25.78], [-5.96, 6.74, 25.97], [-3.51, 10.01, 25.95], [-3.67, 7.42, 26.11], [-7.25, 7.47, 27.84], [-0.21, 0.23, 28.25], [2.15, 3.46, 28.13], [-4.79, 11.07, 27.96], [-2.39, 4.08, 7.49], [0.28, 9.76, 8.21], [-9.01, 6.52, 8.19], [0.16, 7.62, 7.32], [-5.91, 4.34, 9.53], [0.92, 6.82, 9.43], [-1.19, 3.27, 9.63], [3.34, 7.38, 9.76], [-0.11, 7.45, 11.53], [-2.4, 6.68, 11.64], [-4.74, 3.38, 11.65], [-2.3, 4.27, 11.79], [-1.12, 0.94, 13.58], [-3.59, 10.03, 13.7], [1.16, 6.69, 13.7], [-1.29, 10.77, 13.83], [-2.45, 4.08, 15.62], [-0.03, 10.03, 15.75], [-2.39, 6.69, 15.75], [0.05, 7.63, 15.87], [-5.86, 4.28, 17.67], [1.16, 6.69, 17.79], [-1.2, 3.34, 17.79], [3.46, 7.42, 17.92], [-0.1, 7.42, 19.72], [-2.39, 6.69, 19.84], [-0.03, 10.03, 19.84], [-2.31, 4.28, 19.96], [-1.12, 0.94, 21.76], [-3.59, 10.03, 21.89], [1.16, 6.69, 21.89], [-1.29, 10.77, 22.01], [-2.46, 4.09, 23.77], [-0.03, 10.02, 23.92], [-2.39, 6.69, 23.94], [0.04, 7.62, 24.07], [-5.85, 4.34, 25.79], [1.12, 6.68, 26.04], [-1.1, 3.39, 25.88], [3.41, 7.49, 26.1], [-0.16, 7.41, 27.91], [-2.58, 6.85, 28.37], [-0.27, 10.05, 28.05], [-2.38, 4.4, 27.91], [1.49, 2.43, 53.15], [0.48, 7.09, 51.95], [-1.89, 4.1, 51.97], [2.84, 6.66, 52.27], [2.81, 4.21, 51.99], [-0.06, 2.62, 51.23], [-8.35, 5.95, 51.1], [1.64, 3.84, 49.81], [4.0, 7.18, 50.03], [-6.58, 8.47, 49.8], [0.4, 5.91, 49.88], [-2.54, 1.8, 49.02], [3.39, 5.16, 48.73], [-1.91, 3.82, 47.71], [0.47, 7.21, 47.74], [0.48, 3.32, 47.71], [0.41, 0.96, 47.76], [2.29, 5.9, 46.74], [-6.01, 9.24, 46.55], [-0.7, 0.5, 45.55], [1.65, 3.85, 45.56], [-4.21, 11.77, 45.55], [-1.97, 2.61, 45.56], [-0.18, 5.14, 44.55], [1.01, 1.8, 44.37], [0.46, 7.19, 43.37], [-1.9, 3.85, 43.37], [2.87, 6.7, 43.38], [2.79, 4.34, 43.37], [-0.07, 2.56, 42.37], [-3.65, 12.58, 42.19], [1.65, 3.85, 41.19], [-0.7, 0.5, 41.19], [-6.57, 8.43, 41.18], [0.38, 5.96, 41.2], [-2.53, 1.8, 40.19], [3.37, 5.14, 40.01], [-1.9, 3.85, 39.01], [0.46, 7.19, 39.01], [0.52, 3.35, 39.02], [0.43, 0.99, 39.0], [2.29, 5.9, 38.01], [-6.01, 9.24, 37.83], [-0.7, 0.5, 36.83], [1.65, 3.85, 36.83], [-4.21, 11.77, 36.82], [-1.97, 2.61, 36.83], [-0.18, 5.14, 35.83], [1.01, 1.8, 35.65], [0.46, 7.2, 34.66], [-1.9, 3.86, 34.65], [2.86, 6.71, 34.67], [2.8, 4.34, 34.65], [-0.07, 2.57, 33.67], [-8.35, 5.89, 33.43], [1.65, 3.85, 32.48], [-0.7, 0.51, 32.51], [-6.56, 8.44, 32.47], [0.43, 5.97, 32.49], [-2.49, 1.82, 31.46], [3.38, 5.12, 31.25], [-1.9, 3.95, 30.36], [0.54, 7.16, 30.35], [0.48, 3.44, 30.29], [0.44, 1.03, 30.38], [2.4, 6.06, 29.25], [-3.25, 5.78, 53.15], [-4.27, 10.44, 51.95], [-6.63, 7.45, 51.97], [-1.9, 10.01, 52.27], [-1.94, 7.56, 51.99], [-4.81, 5.97, 51.23], [-3.6, 2.6, 51.1], [-3.11, 7.18, 49.81], [-0.74, 10.52, 50.03], [-1.83, 5.12, 49.8], [-4.35, 9.25, 49.88], [-7.28, 5.15, 49.02], [-1.36, 8.51, 48.73], [-6.66, 7.16, 47.71], [-4.28, 10.55, 47.74], [-4.26, 6.66, 47.71], [-4.33, 4.3, 47.76], [-2.46, 9.25, 46.74], [-1.26, 5.89, 46.55], [-5.45, 3.85, 45.55], [-3.09, 7.19, 45.56], [0.53, 8.43, 45.55], [-6.72, 5.96, 45.56], [-4.92, 8.49, 44.55], [-3.73, 5.14, 44.37], [-4.29, 10.54, 43.37], [-6.65, 7.19, 43.37], [-1.87, 10.04, 43.38], [-1.96, 7.68, 43.37], [-4.81, 5.9, 42.37], [1.1, 9.24, 42.19], [-3.09, 7.19, 41.19], [-5.45, 3.85, 41.19], [-1.82, 5.08, 41.18], [-4.36, 9.3, 41.2], [-7.28, 5.14, 40.19], [-1.38, 8.49, 40.01], [-6.64, 7.19, 39.01], [-4.29, 10.54, 39.01], [-4.23, 6.7, 39.02], [-4.31, 4.34, 39.0], [-2.46, 9.25, 38.01], [-1.26, 5.89, 37.83], [-5.45, 3.85, 36.83], [-3.09, 7.19, 36.83], [0.53, 8.43, 36.82], [-6.72, 5.96, 36.83], [-4.92, 8.49, 35.83], [-3.73, 5.14, 35.65], [-4.29, 10.55, 34.66], [-6.65, 7.19, 34.65], [-1.89, 10.05, 34.67], [-1.95, 7.68, 34.66], [-4.83, 5.91, 33.66], [-3.63, 2.57, 33.46], [-3.09, 7.19, 32.49], [-0.76, 10.55, 32.49], [-1.79, 5.12, 32.48], [-4.35, 9.29, 32.52], [-7.27, 5.13, 31.37], [-1.36, 8.44, 31.25], [-6.64, 7.32, 30.32], [-4.32, 10.38, 30.37], [-4.21, 6.82, 30.25], [-4.29, 4.41, 30.42], [-2.6, 9.08, 29.28]], "largest_force_eV_per_A": 0.063}, "notes_on_the_results": {"warnings": ["r²SCAN all but closes CuInSe₂'s gap, so its edges are less sure.", "Alone, the slab of PtAs₂ has states deep in its gap, as a face that isn't fully reconstructed does. Its bare levels, the dipole and the work may therefore be far from a real surface's, and so may the line-up where the crystals hardly bond.", "The joined cell has next to no gap in r²SCAN, so the offsets depend on how the states there are filled.", "The comparison with measurements had no search of the whole zone, and took every spin–orbit shift from r²SCAN, so it doesn't test how the edges of CuInSe₂ and PtAs₂ are found here."]}, "run_times": ["structure search with the learned potential PET-MAD and D3 (220 atoms): 327 s on 16 vCPUs (Intel Xeon).", "r²SCAN+rVV10 potentials and edges of a bulk crystal in our DFT code, 2 runs (8 to 12 atoms): 6 to 10 s each on 16 vCPUs (AMD EPYC).", "HSE06 band edges of a bulk crystal in our DFT code, 2 runs (8 to 12 atoms): 10 to 13 s each on 16 vCPUs (AMD EPYC).", "r²SCAN+rVV10 relaxation of a slab in our DFT code, 3 runs (88 to 220 atoms): 92 to 1,375 s each on 16 vCPUs (AMD EPYC).", "r²SCAN+rVV10 single point of a slab in our DFT code, 3 runs (88 to 220 atoms): 131 to 705 s each on 16 vCPUs (AMD EPYC, Intel Xeon).", "HSE06 band edges of CuInSe₂, at listed points and over the zone, in our DFT code (8 atoms): 32 s on 16 vCPUs (Intel Xeon).", "HSE06 band edges of CuInSe₂ over the zone, without and with spin–orbit coupling, each started from r²SCAN, in our DFT code (8 atoms): 376 s on 16 vCPUs (Intel Xeon).", "HSE06 band edges of PtAs₂, at listed points and over the zone, in our DFT code (12 atoms): 17 s on 16 vCPUs (AMD EPYC)."]}